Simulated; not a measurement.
{"formula": "FrAuSn2", "space_group": "Cmcm", "property": "plasma frequency and Fermi velocity", "method": {"name": "r²SCAN", "program": "The DFT code and BoltzTraP2 26.3.1", "known_error": "In our tests on 28 metals, its plasma frequencies missed the measured ones by 13% in the median and were mostly too high, most of all in the magnets Fe and FeSn, at 1.7 and 2.6 times the measured."}, "notes": ["BoltzTraP2 interpolated the bands from 352 irreducible k-points. The sums over the Fermi surface are at 300 K, without spin–orbit coupling. The plasma frequency is Drude's, unscreened. All electrons are taken to have one mean free path λ, which isn't calculated. Correlations that make electrons heavier are left out.", "The remaining notes are on the crystal's structure and ground state.", "Nearly all the compounds of Fr from which the hull is built are copies of like elements' compounds, so a missing competing phase is likelier than usual."], "structure": {"cell": {"a": 4.457, "b": 15.31, "c": 8.032}, "sites": [["Fr", "4c", 0, 0.0366, 0.25], ["Au", "4c", 0, 0.7705, 0.25], ["Sn", "8f", 0, 0.323, 0.0552]], "relaxed_in": "r²SCAN", "starting_structure": "a guess, made by putting other elements into another crystal's structure, with its cell estimated from like compounds, by learned potentials and a fit to DFT's volumes"}, "values": {"plasma_frequency_eV": 2.95, "rms_fermi_velocity_1e5_m_per_s": 7.96, "resistivity_times_mean_free_path_1e-16_ohm_m2": 46.2, "lowest_plasma_frequency_eV": 0.71, "highest_plasma_frequency_eV": 3.72, "resistivity_times_mean_free_path_along_best_axis_1e-16_ohm_m2": 29.6, "resistivity_times_mean_free_path_along_worst_axis_1e-16_ohm_m2": 680}, "ground_state": {"method": "r²SCAN", "program": "dft", "energy_above_hull_meV_per_atom": 0, "magnetic_order": "none"}, "notes_on_the_results": {"notes": ["The plasma frequency is 3.72 eV along a, 3.44 along c and 0.71 along b, with a root mean square of 2.95. On their own k-mesh, these sums have 0.18 states per eV and atom at the Fermi level.", "The resistivity times λ is 29.6 × 10⁻¹⁶ Ω m² along a, 33.8 along c and 680 along b, with a harmonic mean of 46.2."]}, "run_times": {"this_property": ["r²SCAN single point with band energies (8 atoms, 162 k-points, bands at 64 k-points): 45 s on 4 vCPUs (Intel Xeon).", "r²SCAN single point with band energies, 4 runs (8 atoms, 162 k-points): from 20 s (bands at 144 k-points) to 38 s (bands at 320 k-points) on 16 vCPUs (Intel Xeon), summing to 2.2 min.", "BoltzTraP2, band interpolation and Boltzmann transport, 3 runs (8 atoms, 5 bands): from 3 s (64 irreducible k-points) to 4 s (144 irreducible k-points) on 4 vCPUs (AMD EPYC), summing to 10 s.", "Together these used 39 vCPU-minutes."]}}